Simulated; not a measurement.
{"title": "Ordered monolayers of R–PO(OH)₂ (R = 11-hydroxyundecyl) on bare AlN(10-10)", "method": "Plane-wave PAW DFT in VASP 6.6.1, at 0 K with no vibrations. rev-vdW-DF2 relaxed the structures, and r²SCAN+rVV10, optB88-vdW and BEEF-vdW are single points on those. The three vdW-DFs use VASP's recommended PAW datasets at 500 eV, and r²SCAN+rVV10 harder ones at 600 eV. The single points have real-space projectors, a dipole correction and on a metal a finer mesh of k-points than the relaxations. Smearing is Gaussian, of 0.15 eV on a metal and otherwise 0.03, and energies are extrapolated to none. At each density, rigid molecules with extended chains were packed from random starts, the learned potential PET-MAD-S with D3 relaxed and varied the best of those, and DFT relaxed the lowest few. The free molecule is the lowest of up to four conformers, with its chain extended. A second search on the potential began from the lowest arrangements of the heads and their protons that it had found with ethyl tails.", "known_errors": "This kind of calculation missed our marks against measured monolayers, each of which was compared at its measured density, or else at the one with the lowest energy per molecule. For 33 layers the change of work function was off by 0.5 to 0.6 eV (69 to 87%, by the functional), mostly too negative, which is about as poor as guessing one value. Only 8 of those were measured from a clean face, and there rev-vdW-DF2 was off by 0.4 eV (56%). The tilts of 22 were off by 23° (109%), mostly too large. The thicknesses of 13 were off by 18%, and the densities of 18 by 19%, both mostly too small. The energies are unchecked. A second, harder search of 55 random layers found a packing over 0.1 eV lower for 3 of them, by up to 0.3 eV (16%). It moved their changes of work function, which depend strongly on the packing, by about 0.14 eV (12%) on average, and by up to 1.6 eV. Finer k-points moved 16 layers' energies by at most 0.02 eV (0.3% on average). The layer is a perfect crystal with at most three molecules in its cell, on a flat face. So small a cell can space the heads unevenly, which overstates a layer's crowding. A real layer has disordered chains, domains and pinholes, and may rebuild the face, as thiolates do on Cu, Ag and Au by binding adatoms. The search started from the stated form of the head, with acidic protons free to move, so another form may be lower. No barrier to forming the layer, or to its falling apart, was calculated. The energies leave out the entropy that a gas loses on binding, and any solvent, so they don't by themselves say which density forms. ", "face": {"name": "bare AlN(10-10)", "made": "The slab was cut from the bulk crystal, with 4 bilayers and a bare, relaxed back. The lowest 2 are held. It keeps the lattice constants of r²SCAN+rVV10, and was relaxed again in each layer's own cell."}, "molecule": {"formula": "C₁₁H₂₅O₄P", "smiles": "OP(=O)(O)CCCCCCCCCCCO", "R": "11-hydroxyundecyl"}, "equation": "R–PO(OH)₂ → RPO₃H* + H*", "notation": "* marks what is on the face, and a negative energy is downhill from the clean face and the gas. The H* is on one of the face's anions. A tilt is from the face's normal, and the thickness runs from the clean face's highest atom to each molecule's highest, both other than H, and is averaged over the cell's molecules. The change of work function is that of the vacuum level over the face, against that under the slab. It leaves out band bending.", "layers": [{"molecules_per_nm²": 4.32, "area_per_molecule_Å²": 23.2, "molecules_in_the_cell": 2, "k_points": "2×4", "energy_of_the_equation_per_molecule_eV": {"rev-vdW-DF2": -6.46, "r²SCAN+rVV10": -6.87, "optB88-vdW": -7.1, "BEEF-vdW": -6.01}, "energy_per_area_in_rev-vdW-DF2_eV_per_nm²": -27.9, "change_of_work_function_eV": {"rev-vdW-DF2": -0.04, "r²SCAN+rVV10": 0.06, "optB88-vdW": -0.02, "BEEF-vdW": 0.15}, "tilt_of_each_tail_degrees": [39, 44], "thickness_Å": 14.3, "gauche_bonds_within_the_cell's_tails": 0, "each_molecule's_bonds_to_the_face_Å": ["O–Al 1.77, O–Al 1.79, O–Al 1.80", "O–Al 1.76, O–Al 1.77"], "packings_relaxed_with_the_potential": 480, "DFT's_other_packings_above_it_eV_per_molecule": [0.01, 0.27], "doubts": ["Some of these results are doubtful; see the notes after them."], "notes_on_the_results": {"doubts": ["Protons moved as it relaxed. In each cell the molecules have given 4 to the face, where by the equation they give 2. The values are of the relaxed structure.", "The molecules have pulled 1 Al a cell out of the face, so they may go on to etch it."]}}, {"molecules_per_nm²": 3.24, "area_per_molecule_Å²": 30.9, "molecules_in_the_cell": 1, "k_points": "3×3", "energy_of_the_equation_per_molecule_eV": {"rev-vdW-DF2": -7.35, "r²SCAN+rVV10": -7.75, "optB88-vdW": -7.9, "BEEF-vdW": -7.03}, "energy_per_area_in_rev-vdW-DF2_eV_per_nm²": -23.8, "change_of_work_function_eV": {"rev-vdW-DF2": 1.24, "r²SCAN+rVV10": 1.36, "optB88-vdW": 1.26, "BEEF-vdW": 1.45}, "tilt_of_each_tail_degrees": [52], "thickness_Å": 12.0, "gauche_bonds_within_the_cell's_tails": 0, "each_molecule's_bonds_to_the_face_Å": ["O–Al 1.75, O–Al 1.76"], "packings_relaxed_with_the_potential": 238, "DFT's_other_packings_above_it_eV_per_molecule": [0.01, 0.04, 0.08], "notes_on_the_results": {"doubts": ["Protons moved as it relaxed. In each cell the molecules have given 2 to the face, where by the equation they give 1. The values are of the relaxed structure."]}}, {"molecules_per_nm²": 2.59, "area_per_molecule_Å²": 38.6, "molecules_in_the_cell": 2, "k_points": "2×2", "energy_of_the_equation_per_molecule_eV": {"rev-vdW-DF2": -7.34, "r²SCAN+rVV10": -7.8, "optB88-vdW": -7.88, "BEEF-vdW": -6.71}, "energy_per_area_in_rev-vdW-DF2_eV_per_nm²": -19.0, "change_of_work_function_eV": {"rev-vdW-DF2": 0.64, "r²SCAN+rVV10": 0.72, "optB88-vdW": 0.66, "BEEF-vdW": 0.81}, "tilt_of_each_tail_degrees": [63, 61], "thickness_Å": 9.6, "gauche_bonds_within_the_cell's_tails": 2, "each_molecule's_bonds_to_the_face_Å": ["O–Al 1.77, O–Al 1.77", "O–Al 1.77, O–Al 1.78"], "packings_relaxed_with_the_potential": 480, "DFT's_other_packings_above_it_eV_per_molecule": [0.05, 0.07], "notes_on_the_results": {"doubts": ["Protons moved as it relaxed. In each cell the molecules have given 4 to the face, where by the equation they give 2. The values are of the relaxed structure."]}}], "between_the_densities": {"molecules_per_nm²_with_the_lowest_energy_per_molecule": {"rev-vdW-DF2": 3.24, "r²SCAN+rVV10": 2.59, "optB88-vdW": 3.24, "BEEF-vdW": 3.24}, "one_density_is_within_0.05_eV_of_the_lowest_in_every_method": false, "energy_of_each_added_molecule_eV": {"from 2.59 to 3.24 per nm²": {"rev-vdW-DF2": -7.4, "r²SCAN+rVV10": -7.5, "optB88-vdW": -8.0, "BEEF-vdW": -8.3}, "from 3.24 to 4.32 per nm²": {"rev-vdW-DF2": -3.8, "r²SCAN+rVV10": -4.2, "optB88-vdW": -4.7, "BEEF-vdW": -2.9}}, "note": "An added molecule's energy is a small difference between two layers, which magnifies their errors several times."}, "structure_of_one_layer": {"molecules_per_nm²": 4.32, "cell_Å": [[8.213, 4.386, 0.0], [-2.343, 4.386, 0.0], [0.0, 0.0, 48.0]], "atoms_Å": ["Al 4.04 2.31 1.20 held", "N 3.22 3.86 1.00 held", "Al 4.31 5.10 1.76 held", "N 3.42 6.78 1.84 held", "Al 5.47 2.94 3.68 held", "N 4.58 4.61 3.64 held", "Al 5.67 5.85 4.51 held", "N 4.78 7.53 4.53 held", "Al 6.84 3.66 6.35", "N 5.95 5.34 6.33", "Al -1.18 2.20 7.25", "N -2.07 3.88 7.24", "Al -2.36 4.40 9.02", "N -0.90 1.67 9.09", "Al 0.15 2.95 9.96", "N -0.71 4.62 9.89", "Al 6.78 3.77 1.20 held", "N 5.96 5.32 1.00 held", "Al -1.16 2.18 1.76 held", "N -2.06 3.85 1.84 held", "Al -0.01 0.02 3.68 held", "N -0.90 1.68 3.64 held", "Al 0.20 2.93 4.51 held", "N -0.70 4.60 4.53 held", "Al 1.37 0.75 6.35", "N 0.46 2.42 6.34", "Al 1.55 3.68 7.21", "N 0.66 5.35 7.26", "Al 0.46 5.89 9.09", "N 1.76 3.10 9.01", "Al 2.00 6.10 11.80", "N 2.03 6.10 9.98", "Al 1.31 0.85 1.20 held", "N 0.48 2.39 1.00 held", "Al 1.58 3.64 1.76 held", "N 0.68 5.31 1.84 held", "Al 2.73 1.48 3.68 held", "N 1.84 3.15 3.64 held", "Al 2.93 4.39 4.51 held", "N 2.04 6.07 4.53 held", "Al 4.10 2.21 6.35", "N 3.20 3.88 6.33", "Al 4.30 5.13 7.21", "N 3.41 6.80 7.25", "Al 3.11 7.25 9.09", "N 4.67 4.61 8.97", "Al 5.67 5.82 9.99", "N 4.82 7.48 9.86", "O 0.46 2.77 11.69", "P 1.64 3.05 12.66", "O 2.70 1.96 12.46", "O 2.26 4.45 12.44", "C 1.02 2.87 14.33", "C -0.00 3.90 14.82", "C -0.43 3.59 16.26", "C -1.42 4.58 16.84", "C -1.86 4.23 18.27", "C -2.87 5.21 18.85", "C -3.32 4.86 20.27", "C -4.33 5.85 20.85", "C -4.77 5.50 22.27", "C -5.76 6.52 22.84", "C -6.33 6.10 24.19", "O -7.36 7.04 24.55", "H 3.79 4.62 9.50", "H 1.91 2.86 14.99", "H 0.60 1.85 14.36", "H -0.89 3.90 14.15", "H 0.44 4.91 14.76", "H -0.86 2.57 16.30", "H 0.48 3.55 16.90", "H -2.31 4.63 16.19", "H -0.98 5.60 16.83", "H -2.28 3.21 18.28", "H -0.97 4.19 18.93", "H -2.45 6.23 18.83", "H -3.76 5.25 18.19", "H -3.74 3.84 20.28", "H -2.43 4.82 20.93", "H -3.91 6.87 20.83", "H -5.22 5.88 20.19", "H -5.22 4.50 22.29", "H -3.89 5.44 22.94", "H -6.61 6.64 22.14", "H -5.29 7.51 22.94", "H -5.52 6.09 24.95", "H -6.74 5.07 24.13", "H -7.68 6.82 25.44", "O 5.58 5.26 11.66", "P 6.17 4.25 12.71", "O 5.33 2.93 12.62", "O 7.64 4.02 12.51", "C 5.87 4.95 14.35", "C 4.42 5.10 14.81", "C 4.31 5.69 16.21", "C 2.87 5.94 16.65", "C 2.77 6.53 18.06", "C 1.34 6.80 18.51", "C 1.25 7.41 19.91", "C -0.19 7.67 20.35", "C -0.31 8.30 21.74", "C -1.77 8.56 22.14", "C -1.92 9.22 23.50", "O -3.29 9.53 23.82", "H 4.86 7.78 10.87", "H 6.36 5.94 14.33", "H 6.44 4.31 15.05", "H 3.93 4.11 14.78", "H 3.88 5.74 14.10", "H 4.82 5.03 16.94", "H 4.87 6.65 16.24", "H 2.31 4.99 16.62", "H 2.38 6.61 15.93", "H 3.26 5.85 18.78", "H 3.35 7.48 18.09", "H 0.85 7.48 17.79", "H 0.76 5.85 18.48", "H 1.74 6.73 20.64", "H 1.82 8.35 19.94", "H -0.68 8.34 19.61", "H -0.76 6.72 20.33", "H 0.18 7.65 22.49", "H 0.25 9.25 21.76", "H -2.34 7.62 22.13", "H -2.24 9.21 21.37", "H -1.29 10.13 23.56", "H -1.59 8.54 24.30", "H -3.60 10.20 23.18", "H -0.90 4.87 10.88", "H 2.21 3.89 9.50"]}, "run_times": ["rev-vdW-DF2 relaxation of a molecule in VASP, with the learned potential PET-MAD-S choosing the steps, 4 runs (41 atoms): 391 to 635 s each on 32 vCPUs (AMD EPYC).", "single points of a molecule in VASP, in rev-vdW-DF2, optB88-vdW, BEEF-vdW (41 atoms): 490 s on 32 vCPUs (AMD EPYC).", "single points of a molecule in VASP, in r²SCAN+rVV10 (41 atoms): 431 s on 32 vCPUs (AMD EPYC).", "search over packings with the learned potential PET-MAD-S and D3, 21 runs (74 to 162 atoms): 721 to 1,786 s each on 32 vCPUs (AMD EPYC, Intel Xeon).", "rev-vdW-DF2 relaxation in VASP, with the learned potential PET-MAD-S choosing the steps, 13 runs (73 to 162 atoms): 299 to 1,253 s each on 32 vCPUs (AMD EPYC, Intel Xeon).", "rev-vdW-DF2 relaxation in VASP, with the learned potential PET-MAD-S choosing the steps, 6 runs (32 to 48 atoms): 266 to 2,575 s each on 16 vCPUs (AMD EPYC, Intel Xeon).", "single points in VASP, in rev-vdW-DF2, optB88-vdW, BEEF-vdW, 4 runs (73 to 162 atoms): 200 to 1,380 s each on 32 vCPUs (AMD EPYC, Intel Xeon).", "single points in VASP, in r²SCAN+rVV10, 6 runs (32 to 162 atoms): 357 to 2,060 s each on 32 vCPUs (AMD EPYC, Intel Xeon).", "single points in VASP, in rev-vdW-DF2, with spin, 3 runs (73 to 162 atoms): 281 to 654 s each on 32 vCPUs (AMD EPYC).", "single points in VASP, in rev-vdW-DF2, optB88-vdW, BEEF-vdW, 2 runs (32 to 48 atoms): 349 to 915 s each on 16 vCPUs (AMD EPYC).", "search over packings with the learned potential PET-MAD-S and D3, 10 runs (45 to 73 atoms): 270 to 415 s each on 16 vCPUs (AMD EPYC, Intel Xeon)."]}